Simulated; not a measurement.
{"formula": "Nb12NiGa3", "space_group": "Pmmm", "property": "orbital make-up of the electronic states", "method": {"name": "r²SCAN, with Löwdin's projections of the states", "program": "our DFT code", "known_error": "In our tests on 61 crystals, our DFT code and VASP agreed within 0.05 eV on a centre and 1 point on a share nine times in ten, but another choice of orbitals often changes a share by 10 to 60% of itself, and typically moves a centre by 0.1 eV, or by 0.3 for an early metal's d and 0.7 for a metal's p."}, "notes": ["Our DFT code projects the states on free atoms' orbitals, made orthogonal by Löwdin's method, and our own script averages over energy, so counts and shares are approximate.", "A shell's centre is the mean energy of the middle 80% of its filled states, over all its element's atoms, and its marks are the means around their 10% and 90% points. Its count includes its share of the bonds, so a formally empty shell has one too.", "Energies are from the Fermi level, and states are counted down to −12 eV, or −17 for Nb 4d, Ga 4s and Ga 4p. A shell may have gaps between its marks, so its centre is a mean and needn't be a level. Weight in a distant band can pull a mark far out, and the centre too.", "Densities of states are of both spins, and are converged to about 5%, except beside narrow peaks and in dips. Those at the Fermi level are averaged over about 0.1 eV, so beside a steep edge they take in its tail.", "The rest of the states lies in shells that aren't named, such as most elements' outer s, or in no orbital, as between the atoms. Most metals' empty p shells aren't projected on, so their neighbours' counts and shares take in part of that weight."], "caution": "The crystal's structure or ground state is in some doubt; see the notes after the results.", "structure": {"cell": {"a": 5.129, "b": 5.134, "c": 10.309}, "sites": [["Nb", "2m", 0, 0.2559, 0], ["Nb", "2n", 0, 0.2463, 0.5], ["Nb", "2s", 0.5, 0, 0.1187], ["Nb", "2s", 0.5, 0, 0.3711], ["Nb", "4x", 0.2529, 0.5, 0.2459], ["Ni", "1f", 0.5, 0.5, 0], ["Ga", "1h", 0.5, 0.5, 0.5], ["Ga", "2q", 0, 0, 0.2518]], "relaxed_in": "r²SCAN", "starting_structure": "a guess, made by putting other elements into a known structure and scaling its cell"}, "values": {"filled_shells": {"Nb 4d": {"electrons_per_atom": 4.3, "centre_eV": -2.01, "lower_mark_eV": -4.1, "upper_mark_eV": -0.4}, "Ni 3d": {"electrons_per_atom": 8.7, "centre_eV": -2.34, "lower_mark_eV": -3.4, "upper_mark_eV": -1.2}, "Ga 4s": {"electrons_per_atom": 1.0, "centre_eV": -7.13, "lower_mark_eV": -7.9, "upper_mark_eV": -3.9}, "Ga 4p": {"electrons_per_atom": 2.3, "centre_eV": -2.76, "lower_mark_eV": -4.4, "upper_mark_eV": -0.9}}, "states_at_the_fermi_level_per_eV_per_atom": 1.14, "mean_states_per_eV_per_atom_in_ranges_from_the_fermi_level": {"−1.5 to 0 eV": 0.94, "−0.3 to 0 eV": 1.0, "0 to 0.3 eV": 1.28, "0 to 1.5 eV": 0.68}, "shares_at_the_fermi_level_percent": {"Nb 4d": 82, "Ga 4p": 5, "Ni 3d": 4, "Ga 4s": 1, "the rest": 8}, "states_at_the_fermi_level_per_eV_per_atom_of_its_element": {"Nb 4d": 1.24, "Ni 3d": 0.82, "Ga 4s": 0.039, "Ga 4p": 0.32}}, "ground_state": {"method": "r²SCAN", "program": "our DFT code", "energy_above_hull_meV_per_atom": 48, "magnetic_order": "antiferromagnetic", "kind_of_order_is_decided_in_this_method": false}, "notes_on_the_results": {"notes": ["Within 1.5 eV of the Fermi level the density of states, per eV and atom and averaged over about 0.1 eV, is highest (1.35) at the lower end of that range. Within 1.5 eV of the Fermi level it is lowest (0.38) at +0.95 eV.", "The remaining notes are on the crystal's structure and ground state.", "The magnetic order is undecided, since the lowest states are too close to rank with confidence. DFT often gives a metal weak moments that the real one lacks, so this one's may not be real."]}, "run_times": {"this_property": ["Our DFT code, r²SCAN single point with density of states (32 atoms, 147 k-points, 676-point k-mesh for the density of states, spin-polarised): 10 min on 16 vCPUs (Intel Xeon)."]}}